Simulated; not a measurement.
{"material": "P2/c InTaO₄(110) on Ia-3 Gd₂O₃(110)", "family": "junctions of semiconductors and insulators", "design": {"substrate": "Gd2O3", "film": "InTaO4", "fit": 1}, "method": "One abrupt interface between two stoichiometric slabs in vacuum, at 0 K, with the film strained to the substrate. Indices are on the axes of each space group's standard setting. Each crystal was relaxed beforehand in r²SCAN+rVV10 in VASP. The learned potential PET-MAD ranked its faces and endings, and with D3 chose the arrangement, and but for magnetic metals and some other magnets set the film's thinning and inner displacements and each slab's far face, which DFT holds as they are. r²SCAN+rVV10 in our DFT code (PAW, 480 eV, dipole correction) relaxed up to 6 Å on each side of the interface, and the same atoms of each slab alone, for up to three pairs of endings. The values are those of the pair with the highest work of separation less the cost of its two cuts, which is the potential's less what the bare slabs gain in DFT. Band edges are those of the unstrained bulk crystals in HSE06, plus any spin–orbit shift from r²SCAN in VASP, lined up by the atoms' potentials in each slab's middle, and followed to the interface along any field there.", "check_against_measurements": {"summary": "The valence offsets were compared with published measurements on 103 pairs, whatever face was measured, and the conduction offsets on 40, many of them derived from measured gaps. They were 0.91 and 0.93 eV off (root mean square). Half of the valence offsets were within 0.38 eV, but 19 missed by over 1 eV, and the worst by 3.9 eV. Sorted afterwards, those with a face that is said to be made neutral by a partly filled plane, or with a warning of a field, did no better than predicting no change, and those with a gap of over 6 eV were about 1.2 eV off. The work and the dipole are unchecked. About a fifth of the library was added after this comparison: most of its magnets, ordered alloys and semimetals, every crystal of over 24 atoms, and those with Pr, Nd or a noble gas.", "properties": {"valence offset": {"bar": "missed, with a mean error in a change of 0.92 eV, against a bar of 0.35 and 1.76 for predicting no change", "least_change_taken_as_resolved": "0.95 eV"}, "conduction offset": {"bar": "missed, with a mean error in a change of 0.70 eV, against a bar of 0.35 and 1.42 for predicting no change", "least_change_taken_as_resolved": "0.95 eV"}}}, "known_limit": "Where our DFT code holds a lanthanide's 4f shell in the core, it uses pslibrary's PAW files with an added f projector. That projector was set by agreement with VASP, so a repeat in VASP isn't wholly independent.", "warnings": ["The 4f electrons of Gd are held in the core, as for a trivalent atom, by pslibrary's PAW files with an added f projector that was set by agreement with VASP.", "Only those faces of Gd₂O₃ that have small cells were tried, so it may have one of lower energy.", "Nothing tests how far the two crystals would react in time, or whether this interface could be grown. Other faces, endings or oxygen contents can give very different values."], "substrate": {"formula": "Gd2O3", "space_group": "Ia-3", "lattice_lengths_A": [10.717, 10.717, 10.717], "face": "(110)", "cells_in_the_ending": 1, "outer_planes_before_relaxing": "Gd₃O₃, GdO₃ at 0.4 Å, GdO₃ at 1.9 Å, Gd₃O₂ at 2.2 Å", "on_the_relaxed_bare_face": "each element's outermost atom lies at a depth of 0.0 Å for O and 0.0 Å for Gd", "hse06_gap_eV": 5.39, "r2scan_rvv10_gap_without_spin_orbit_coupling_eV": 4.34, "spin_orbit_coupling_included": true, "bare_ionisation_energy_eV": 5.69, "bare_electron_affinity_eV": 0.29}, "film": {"formula": "InTaO4", "space_group": "P2/c", "lattice_lengths_A": [4.837, 5.782, 5.162], "face": "(110)", "cells_in_the_ending": 1, "outer_planes_before_relaxing": "InTaO₂, O₂ at 0.8 Å, O₂ at 2.0 Å, InTaO₂ at 2.7 Å", "on_the_relaxed_bare_face": "each element's outermost atom lies at a depth of 0.0 Å for O, 0.6 Å for In and 0.7 Å for Ta", "note": "The lattice lengths are the unstrained crystal's, and the bare levels the strained film's.", "hse06_gap_eV": 5.36, "r2scan_rvv10_gap_without_spin_orbit_coupling_eV": 4.31, "spin_orbit_coupling_included": true, "bare_ionisation_energy_eV": 8.15, "bare_electron_affinity_eV": 2.79}, "fit": "2 cells of InTaO₄(110) on 1 of Gd₂O₃(110), with [1-11] along [1-1-1], in 81.2 Å² and 220 atoms; the film is strained by +4.0% and +0.4% in the plane and −1.9% along its normal", "values": {"valence_offset_eV": -0.45, "conduction_offset_eV": -0.48, "work_of_separation_J_per_m2": 2.74, "shortest_distance_across_A": 1.96, "interface_dipole_eV": 2.01, "alignment": "staggered (type II), with the lower conduction edge in InTaO₄ and the higher valence edge in Gd₂O₃"}, "standard_errors": {"valence_offset_eV": 0.05, "conduction_offset_eV": 0.05, "interface_dipole_eV": 0.15}, "definitions": {"valence_offset_eV": "The film's valence edge less the substrate's.", "conduction_offset_eV": "The film's conduction edge less the substrate's.", "work_of_separation_J_per_m2": "The energy to part the interface into two relaxed slabs, with the film still strained.", "shortest_distance_across_A": "The shortest distance between an atom of the substrate and one of the film.", "interface_dipole_eV": "How far joining raises the film's levels against the substrate's, from where a common vacuum level puts them.", "standard_errors": "Rough allowances for tied endings, a field in a slab, charge in r²SCAN's bands or a semimetal's gap on the k-mesh. They aren't statistical, and leave out the method's own error."}, "search": ["the learned potential PET-MAD, with D3's dispersion, relaxed 64 placings of 2 pairs of endings, and has a work of separation of 2.69 J/m² for this one", "Gd₂O₃ ends, before relaxing and in one cell of its face, in Gd₃O₃, GdO₃ at 0.4 Å, GdO₃ at 1.9 Å, Gd₃O₂ at 2.2 Å", "InTaO₄ ends, before relaxing and in one cell of its face, in InTaO₂, O₂ at 0.8 Å, O₂ at 2.0 Å, InTaO₂ at 2.7 Å", "the potential has no spin, and was given Y in place of Gd"], "other_endings": ["in the same DFT with Gd₂O₃ ending in GdO₃, Gd₃O₂ at 0.4 Å, O at 0.6 Å, Gd₃O₃ at 2.1 Å, which ranks 0.00 J/m² behind: valence offset −0.54 eV, conduction offset −0.58 eV, dipole +1.71 eV and work of separation 2.74 J/m², with a bare ionisation energy of 5.90 eV for Gd₂O₃ and Ta–O nearest across (its joined cell's furthest atom, of O, moved 0.43 Å)", "another pair of endings ties with the first, in this ranking or in the potential's alone, so its values could have come first"], "bonding": "shortest distance across 1.96 Å (Ta–O, the film's atom first); contacts within 1.17 times their covalent radii and 0.7 Å of both atoms' shortest: Ta–O 3.7 per nm² at 1.96–2.13 Å, In–O 3.7 per nm² at 2.19–2.29 Å, O–Gd 9.9 per nm² at 2.26–2.67 Å", "structure": {"cell_A": [[9.281, 0.0, 0.0], [-3.094, 8.75, 0.0], [0.0, 0.0, 50.4]], "symbols": "O Gd O O Gd Gd O O Gd O Gd O O O Gd Gd O O O Gd O Gd O O Gd Gd O O Gd O Gd O O O Gd Gd O O O Gd O Gd O O Gd Gd O O Gd O Gd O O O Gd Gd O O O Gd O Gd O O Gd Gd O O Gd O Gd O O O Gd Gd O O O Gd O Gd O O Gd Gd O O Gd O Gd O O O Gd Gd O O O Gd O O Ta In O O O O In Ta O O O O Ta In O O O O In Ta O O O O Ta In O O O O In Ta O O O O Ta In O O O O In Ta O O O O Ta In O O O O In Ta O O O O Ta In O O O O In Ta O O O O Ta In O O O O In Ta O O O O Ta In O O O O In Ta O O O O Ta In O O O O In Ta O O O O Ta In O O O O In Ta O O", "substrate_atoms": 100, "positions_from_the_learned_potential_A": [[0.88, 4.3, 7.15], [4.34, 0.21, 7.35], [3.85, 2.33, 7.21], [6.72, 5.98, 7.38], [1.56, 2.26, 7.52], [4.66, 6.6, 7.53], [2.48, 7.08, 7.43], [-0.64, 2.02, 7.72], [-1.24, 4.23, 7.68], [2.29, 0.02, 7.75], [1.75, 5.41, 8.84], [5.31, 7.93, 9.05], [5.32, 0.85, 9.13], [4.09, 5.29, 9.12], [4.47, 3.04, 9.22], [-1.75, 7.35, 9.13], [6.68, 3.42, 9.35], [2.13, 3.16, 9.42], [-0.47, 5.47, 9.36], [7.56, 1.28, 9.45], [-0.74, 8.64, 10.76], [4.43, 6.73, 10.89], [2.1, 6.54, 10.84], [-0.47, 2.34, 11.02], [-1.54, 4.38, 11.1], [4.63, 0.0, 11.11], [6.66, 6.42, 11.16], [4.1, 2.22, 11.34], [1.75, 2.04, 11.33], [6.93, 0.08, 11.42], [-1.35, 7.52, 12.7], [6.68, 3.27, 12.77], [4.1, 5.64, 12.79], [-0.49, 5.32, 12.87], [1.74, 5.74, 12.94], [7.93, 1.37, 12.94], [2.08, 3.5, 13.01], [0.86, 7.94, 13.09], [0.86, 0.82, 13.11], [4.45, 3.42, 13.18], [3.95, 8.74, 14.52], [7.54, 4.51, 14.6], [-2.35, 6.8, 14.61], [3.83, 1.87, 14.74], [4.64, 6.56, 14.84], [1.55, 2.19, 14.84], [-0.74, 2.5, 14.93], [2.35, 6.32, 15.06], [1.74, 8.61, 15.07], [5.33, 4.38, 15.15], [7.93, 0.96, 16.49], [2.24, 3.55, 16.56], [-0.86, 5.19, 16.58], [1.01, 0.88, 16.66], [-1.74, 7.38, 16.73], [4.45, 3.01, 16.73], [0.49, 7.81, 16.8], [5.18, 7.49, 16.88], [5.7, 1.11, 16.9], [1.35, 5.61, 16.97], [5.45, 4.3, 18.3], [1.35, 2.32, 18.39], [8.27, 2.14, 18.4], [2.6, 6.7, 18.53], [4.64, 0.0, 18.62], [-1.55, 4.38, 18.62], [3.58, 2.05, 18.72], [-2.08, 6.61, 18.85], [4.83, 6.43, 18.86], [0.74, 4.45, 18.94], [4.85, 3.14, 20.26], [0.47, 7.65, 20.32], [1.03, 1.25, 20.31], [5.7, 0.94, 20.4], [7.92, 1.36, 20.46], [1.74, 5.75, 20.5], [5.18, 7.9, 20.53], [7.06, 3.55, 20.62], [3.96, 5.2, 20.62], [-1.75, 7.8, 20.71], [0.94, 4.32, 22.04], [4.45, 0.13, 22.12], [3.87, 2.4, 22.15], [6.88, 6.27, 22.23], [1.6, 2.2, 22.27], [4.59, 6.58, 22.31], [2.32, 6.85, 22.43], [-0.66, 1.9, 22.51], [-1.3, 4.25, 22.53], [2.21, 0.03, 22.73], [1.76, 5.35, 24.11], [5.21, 7.7, 24.25], [5.54, 0.77, 23.93], [4.18, 5.15, 23.9], [4.58, 2.96, 24.3], [-1.8, 7.33, 24.19], [6.82, 3.34, 24.22], [2.16, 3.09, 24.38], [-0.43, 5.6, 24.1], [7.68, 1.19, 24.4], [5.74, 8.24, 43.18], [-0.42, 6.61, 43.25], [-1.84, 7.64, 42.53], [7.22, 0.79, 42.6], [5.05, 4.87, 42.09], [2.6, 8.32, 41.98], [-2.15, 6.71, 40.95], [8.16, 1.5, 40.85], [5.38, 5.66, 40.2], [2.25, 7.8, 40.25], [6.59, 3.77, 40.03], [4.4, 7.53, 40.02], [-0.16, 5.04, 39.28], [0.75, 0.06, 39.24], [8.17, 0.38, 39.07], [-1.08, 6.94, 39.02], [2.22, 6.65, 38.47], [6.36, 5.99, 38.32], [4.76, 8.43, 37.33], [-0.41, 7.73, 37.18], [2.9, 7.48, 36.64], [5.98, 5.29, 36.6], [4.13, 5.62, 36.43], [-1.14, 5.01, 36.41], [6.66, 6.87, 35.61], [7.58, 1.89, 35.59], [-0.46, 6.59, 35.43], [8.8, 0.03, 35.39], [5.93, 4.15, 34.84], [3.85, 7.83, 34.69], [-0.84, 5.91, 33.69], [0.17, 0.84, 33.54], [6.58, 4.97, 32.99], [3.47, 7.15, 32.96], [7.81, 3.11, 32.79], [5.63, 6.87, 32.77], [4.15, 8.73, 31.97], [-1.12, 8.12, 31.95], [-2.97, 8.45, 31.79], [0.11, 6.26, 31.75], [3.42, 6.01, 31.21], [-1.75, 5.31, 31.05], [5.97, 7.78, 30.03], [0.8, 7.08, 29.93], [4.13, 6.83, 29.36], [7.23, 4.66, 29.3], [5.37, 4.98, 29.15], [3.16, 8.72, 29.14], [-1.38, 6.21, 28.29], [8.84, 1.22, 28.33], [6.98, 1.57, 28.23], [-2.42, 8.07, 28.02], [7.18, 3.49, 27.59], [4.98, 7.17, 27.35], [6.69, 1.01, 26.45], [1.26, 0.08, 26.05], [-1.28, 4.31, 25.79], [4.69, 6.18, 25.69], [2.8, 6.83, 25.48], [6.59, 5.89, 25.63], [2.64, 3.87, 43.18], [5.77, 2.23, 43.25], [4.34, 3.27, 42.53], [1.04, 5.16, 42.6], [1.96, 0.5, 42.09], [-0.49, 3.95, 41.98], [4.04, 2.33, 40.95], [1.97, 5.87, 40.85], [2.28, 1.28, 40.2], [-0.84, 3.42, 40.25], [0.4, 8.14, 40.03], [1.3, 3.15, 40.02], [6.03, 0.67, 39.28], [3.84, 4.43, 39.24], [1.99, 4.75, 39.07], [5.1, 2.57, 39.02], [8.4, 2.28, 38.47], [3.27, 1.62, 38.32], [1.66, 4.06, 37.33], [5.78, 3.36, 37.18], [-0.19, 3.11, 36.64], [2.89, 0.92, 36.6], [1.03, 1.25, 36.43], [5.05, 0.64, 36.41], [3.56, 2.5, 35.61], [1.39, 6.26, 35.59], [5.73, 2.22, 35.43], [2.62, 4.4, 35.39], [-0.26, 8.53, 34.84], [0.76, 3.45, 34.69], [5.34, 1.54, 33.69], [3.27, 5.22, 33.54], [3.49, 0.59, 32.99], [0.38, 2.77, 32.96], [1.62, 7.48, 32.79], [2.54, 2.49, 32.77], [1.06, 4.35, 31.97], [5.07, 3.74, 31.95], [3.22, 4.07, 31.79], [6.29, 1.88, 31.75], [0.33, 1.64, 31.21], [4.44, 0.93, 31.05], [2.87, 3.36, 30.06], [7.01, 2.71, 29.93], [1.02, 2.43, 29.41], [4.08, 0.23, 29.33], [2.23, 0.55, 29.07], [0.07, 4.35, 29.16], [4.81, 1.82, 28.36], [2.65, 5.59, 28.39], [0.81, 5.9, 28.15], [3.88, 3.73, 28.2], [0.97, 7.82, 27.57], [1.99, 2.83, 27.51], [0.59, 5.18, 26.45], [4.37, 4.38, 26.29], [1.9, 8.66, 25.87], [1.71, 1.95, 25.91], [-0.12, 2.44, 25.52], [3.59, 1.43, 25.66]], "relaxed_positions_A": [[0.88, 4.3, 7.15], [4.34, 0.21, 7.35], [3.85, 2.33, 7.21], [6.72, 5.98, 7.38], [1.56, 2.26, 7.52], [4.66, 6.6, 7.53], [2.48, 7.08, 7.43], [-0.64, 2.02, 7.72], [-1.24, 4.23, 7.68], [2.29, 0.02, 7.75], [1.75, 5.41, 8.84], [5.31, 7.93, 9.05], [5.32, 0.85, 9.13], [4.09, 5.29, 9.12], [4.47, 3.04, 9.22], [-1.75, 7.35, 9.13], [6.68, 3.42, 9.35], [2.13, 3.16, 9.42], [-0.47, 5.47, 9.36], [7.56, 1.28, 9.45], [-0.74, 8.64, 10.76], [4.43, 6.73, 10.89], [2.1, 6.54, 10.84], [-0.47, 2.34, 11.02], [-1.54, 4.38, 11.1], [4.63, 0.0, 11.11], [6.66, 6.42, 11.16], [4.1, 2.22, 11.34], [1.75, 2.04, 11.33], [6.93, 0.08, 11.42], [-1.35, 7.52, 12.7], [6.68, 3.27, 12.77], [4.1, 5.64, 12.79], [-0.49, 5.32, 12.87], [1.74, 5.74, 12.94], [7.93, 1.37, 12.94], [2.08, 3.5, 13.01], [0.86, 7.94, 13.09], [0.86, 0.82, 13.11], [4.45, 3.42, 13.18], [3.95, 8.74, 14.52], [7.54, 4.51, 14.6], [-2.35, 6.8, 14.61], [3.83, 1.87, 14.74], [4.64, 6.56, 14.84], [1.55, 2.19, 14.84], [-0.74, 2.5, 14.93], [2.35, 6.32, 15.06], [1.74, 8.61, 15.07], [5.33, 4.38, 15.15], [7.93, 0.96, 16.49], [2.24, 3.55, 16.56], [-0.86, 5.19, 16.58], [1.01, 0.88, 16.66], [-1.74, 7.38, 16.73], [4.45, 3.01, 16.73], [0.49, 7.81, 16.8], [5.18, 7.49, 16.88], [5.7, 1.11, 16.9], [1.35, 5.61, 16.97], [5.45, 4.3, 18.3], [1.35, 2.32, 18.39], [8.27, 2.14, 18.4], [2.6, 6.7, 18.53], [4.64, 0.0, 18.62], [-1.55, 4.38, 18.62], [3.58, 2.05, 18.72], [-2.08, 6.61, 18.85], [4.83, 6.43, 18.86], [0.74, 4.45, 18.94], [4.84, 3.14, 20.3], [0.48, 7.65, 20.36], [1.04, 1.26, 20.36], [5.7, 0.94, 20.44], [7.93, 1.36, 20.51], [1.73, 5.74, 20.54], [5.18, 7.89, 20.57], [7.06, 3.56, 20.66], [3.94, 5.2, 20.67], [-1.74, 7.79, 20.76], [0.92, 4.33, 22.13], [4.46, 0.13, 22.19], [3.9, 2.42, 22.25], [6.88, 6.28, 22.33], [1.62, 2.21, 22.35], [4.58, 6.57, 22.38], [2.31, 6.84, 22.52], [-0.67, 1.88, 22.61], [-1.32, 4.23, 22.62], [2.23, 0.02, 22.79], [1.76, 5.35, 24.22], [5.21, 7.66, 24.38], [5.55, 0.75, 24.06], [4.19, 5.15, 24.03], [4.58, 2.94, 24.44], [-1.78, 7.35, 24.3], [6.83, 3.33, 24.36], [2.15, 3.07, 24.5], [-0.45, 5.6, 24.23], [7.71, 1.15, 24.54], [5.71, 8.25, 43.33], [-0.44, 6.62, 43.41], [-1.87, 7.65, 42.69], [7.2, 0.8, 42.76], [5.02, 4.88, 42.24], [2.57, 8.33, 42.14], [-2.17, 6.72, 41.1], [8.13, 1.51, 41.01], [5.35, 5.67, 40.36], [2.23, 7.81, 40.41], [6.56, 3.78, 40.18], [4.37, 7.54, 40.18], [-0.19, 5.05, 39.43], [0.72, 0.07, 39.39], [8.15, 0.39, 39.22], [-1.11, 6.95, 39.17], [2.19, 6.66, 38.63], [6.34, 6.0, 38.48], [4.73, 8.44, 37.48], [-0.44, 7.74, 37.33], [2.88, 7.49, 36.79], [5.95, 5.3, 36.75], [4.1, 5.63, 36.59], [-1.17, 5.02, 36.56], [6.63, 6.88, 35.77], [7.55, 1.9, 35.74], [-0.49, 6.6, 35.58], [8.77, 0.04, 35.54], [5.9, 4.16, 35.0], [3.83, 7.84, 34.85], [-0.87, 5.92, 33.84], [0.15, 0.85, 33.69], [6.56, 4.97, 33.15], [3.44, 7.16, 33.11], [7.78, 3.11, 32.95], [5.6, 6.88, 32.92], [4.12, 8.74, 32.13], [-1.14, 8.13, 32.11], [-3.0, 8.46, 31.94], [0.08, 6.27, 31.9], [3.39, 6.02, 31.36], [-1.78, 5.32, 31.21], [5.94, 7.79, 30.19], [0.79, 7.1, 30.08], [4.1, 6.84, 29.5], [7.21, 4.67, 29.45], [5.35, 5.0, 29.31], [3.14, 8.73, 29.29], [-1.4, 6.23, 28.45], [8.8, 1.23, 28.47], [6.94, 1.59, 28.38], [-2.45, 8.08, 28.16], [7.15, 3.5, 27.74], [4.96, 7.17, 27.48], [6.65, 1.04, 26.6], [1.18, 0.11, 26.18], [-1.29, 4.31, 25.93], [4.69, 6.17, 25.81], [2.81, 6.83, 25.62], [6.59, 5.89, 25.78], [2.61, 3.88, 43.33], [5.74, 2.24, 43.41], [4.31, 3.28, 42.69], [1.01, 5.17, 42.76], [1.93, 0.51, 42.24], [-0.52, 3.96, 42.14], [4.01, 2.34, 41.1], [1.94, 5.88, 41.01], [2.26, 1.29, 40.36], [-0.87, 3.43, 40.41], [0.37, 8.15, 40.18], [1.27, 3.16, 40.18], [6.0, 0.68, 39.43], [3.82, 4.44, 39.39], [1.96, 4.76, 39.22], [5.07, 2.58, 39.17], [8.38, 2.29, 38.63], [3.24, 1.63, 38.48], [1.64, 4.07, 37.48], [5.75, 3.37, 37.33], [-0.22, 3.12, 36.79], [2.86, 0.93, 36.75], [1.01, 1.26, 36.59], [5.02, 0.65, 36.56], [3.54, 2.51, 35.77], [1.36, 6.27, 35.74], [5.7, 2.23, 35.58], [2.59, 4.41, 35.54], [-0.29, 8.54, 35.0], [0.73, 3.46, 34.85], [5.32, 1.55, 33.84], [3.24, 5.22, 33.69], [3.46, 0.6, 33.15], [0.35, 2.78, 33.11], [1.59, 7.49, 32.95], [2.51, 2.5, 32.92], [1.03, 4.36, 32.13], [5.04, 3.75, 32.11], [3.19, 4.08, 31.94], [6.27, 1.89, 31.9], [0.3, 1.65, 31.36], [4.41, 0.94, 31.21], [2.84, 3.37, 30.22], [6.99, 2.73, 30.09], [0.99, 2.44, 29.55], [4.06, 0.24, 29.48], [2.21, 0.56, 29.21], [0.05, 4.36, 29.31], [4.79, 1.84, 28.51], [2.62, 5.6, 28.53], [0.78, 5.92, 28.3], [3.86, 3.75, 28.34], [0.95, 7.84, 27.72], [1.98, 2.85, 27.65], [0.56, 5.2, 26.6], [4.34, 4.37, 26.42], [1.9, 8.65, 26.01], [1.7, 1.97, 26.05], [-0.13, 2.49, 25.67], [3.55, 1.38, 25.79]], "largest_force_eV_per_A": 0.072}, "run_times": ["structure search with the learned potential PET-MAD and D3 (220 atoms): 969 s on 16 vCPUs (AMD EPYC).", "r²SCAN+rVV10 potentials and edges of a bulk crystal in our DFT code (40 atoms): 15 s on 16 vCPUs (AMD EPYC).", "HSE06 band edges of a bulk crystal in our DFT code (40 atoms): 206 s on 60 vCPUs (AMD EPYC).", "r²SCAN+rVV10 potentials and edges of a bulk crystal in our DFT code (12 atoms): 5 s on 16 vCPUs (AMD EPYC).", "HSE06 band edges of a bulk crystal in our DFT code (12 atoms): 8 s on 16 vCPUs (AMD EPYC).", "r²SCAN+rVV10 relaxation of a slab in our DFT code, 4 runs (100 to 220 atoms): 282 to 4,463 s each on 16 vCPUs (AMD EPYC).", "r²SCAN+rVV10 single point of a slab in our DFT code, 2 runs (220 atoms): 1,048 to 1,149 s each on 60 vCPUs (Intel Xeon).", "r²SCAN+rVV10 single point of a slab in our DFT code, 2 runs (100 atoms): 213 to 445 s each on 16 vCPUs (AMD EPYC, Intel Xeon).", "r²SCAN+rVV10 relaxation of a slab in our DFT code (120 atoms): 51 s on 16 vCPUs (AMD EPYC).", "r²SCAN+rVV10 single point of a slab in our DFT code (120 atoms): 115 s on 16 vCPUs (AMD EPYC)."]}